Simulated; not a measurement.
{"material": "Pm-3m LaAlO₃(110) on Pnma LaGaO₃(001)", "family": "junctions of semiconductors and insulators", "design": {"substrate": "LaGaO3", "film": "LaAlO3 Pm-3m", "fit": 1}, "method": "One abrupt interface between two stoichiometric slabs in vacuum, at 0 K, with the film strained to the substrate. Indices are on the axes of each space group's standard setting. Each crystal was relaxed beforehand in r²SCAN+rVV10 in VASP. The learned potential PET-MAD ranked its faces and endings, and with D3 chose the arrangement, and but for magnetic metals and some other magnets set the film's thinning and inner displacements and each slab's far face, which DFT holds as they are. r²SCAN+rVV10 in our DFT code (PAW, 480 eV, dipole correction) relaxed up to 6 Å on each side of the interface, and the same atoms of each slab alone, for up to three pairs of endings. The values are those of the pair with the highest work of separation less the cost of its two cuts, which is the potential's less what the bare slabs gain in DFT. Band edges are those of the unstrained bulk crystals in HSE06, plus any spin–orbit shift from r²SCAN in VASP, lined up by the atoms' potentials in each slab's middle, and followed to the interface along any field there.", "check_against_measurements": {"summary": "The valence offsets were compared with published measurements on 103 pairs, whatever face was measured, and the conduction offsets on 40, many of them derived from measured gaps. They were 0.91 and 0.93 eV off (root mean square). Half of the valence offsets were within 0.38 eV, but 19 missed by over 1 eV, and the worst by 3.9 eV. Sorted afterwards, those with a face that is said to be made neutral by a partly filled plane, or with a warning of a field, did no better than predicting no change, and those with a gap of over 6 eV were about 1.2 eV off. The work and the dipole are unchecked. About a fifth of the library was added after this comparison: most of its magnets, ordered alloys and semimetals, every crystal of over 24 atoms, and those with Pr, Nd or a noble gas.", "properties": {"valence offset": {"bar": "missed, with a mean error in a change of 0.92 eV, against a bar of 0.35 and 1.76 for predicting no change", "least_change_taken_as_resolved": "0.95 eV"}, "conduction offset": {"bar": "missed, with a mean error in a change of 0.70 eV, against a bar of 0.35 and 1.42 for predicting no change", "least_change_taken_as_resolved": "0.95 eV"}}}, "warnings": ["Nothing tests how far the two crystals would react in time, or whether this interface could be grown. Other faces, endings or oxygen contents can give very different values."], "caution": "Some of these results are doubtful; see the notes after them.", "substrate": {"formula": "LaGaO3", "space_group": "Pnma", "lattice_lengths_A": [5.491, 7.771, 5.51], "face": "(001)", "cells_in_the_ending": 1, "outer_planes_before_relaxing": "O₂, O at 0.9 Å, La₂Ga₂ at 1.2 Å, O at 1.6 Å (the cut goes through a plane of O₄, and leaves it partly filled, with O₂)", "on_the_relaxed_bare_face": "each element's outermost atom lies at a depth of 0.0 Å for O, 0.9 Å for La and 1.0 Å for Ga", "hse06_gap_eV": 5.5, "r2scan_rvv10_gap_without_spin_orbit_coupling_eV": 4.46, "spin_orbit_coupling_included": true, "bare_ionisation_energy_eV": 7.48, "bare_electron_affinity_eV": 1.97}, "film": {"formula": "LaAlO3", "space_group": "Pm-3m", "lattice_lengths_A": [3.775, 3.775, 3.775], "face": "(110)", "cells_in_the_ending": 1, "outer_planes_before_relaxing": "O, LaAlO at 1.3 Å, O₂ at 2.7 Å (the cut goes through a plane of O₂, and leaves it partly filled, with O)", "on_the_relaxed_bare_face": "each element's outermost atom lies at a depth of 0.0 Å for O, 0.9 Å for La and 1.1 Å for Al", "note": "The lattice lengths are the unstrained crystal's, and the bare levels the strained film's.", "hse06_gap_eV": 4.87, "r2scan_rvv10_gap_without_spin_orbit_coupling_eV": 4.0, "spin_orbit_coupling_included": true, "bare_ionisation_energy_eV": 7.25, "bare_electron_affinity_eV": 2.38}, "fit": "2 cells of LaAlO₃(110) on 1 of LaGaO₃(001), with [1-10] along [100], in 42.7 Å² and 140 atoms; the film is strained by +2.9% and +2.9% in the plane and −1.2% along its normal", "values": {"valence_offset_eV": 0.19, "conduction_offset_eV": -0.44, "work_of_separation_J_per_m2": 3.51, "shortest_distance_across_A": 1.9, "interface_dipole_eV": -0.03, "alignment": "straddling (type I), with the lower conduction edge in LaAlO₃ and the higher valence edge in LaAlO₃"}, "standard_errors": {"valence_offset_eV": 0.03, "conduction_offset_eV": 0.03, "interface_dipole_eV": 0.11}, "definitions": {"valence_offset_eV": "The film's valence edge less the substrate's.", "conduction_offset_eV": "The film's conduction edge less the substrate's.", "work_of_separation_J_per_m2": "The energy to part the interface into two relaxed slabs, with the film still strained.", "shortest_distance_across_A": "The shortest distance between an atom of the substrate and one of the film.", "interface_dipole_eV": "How far joining raises the film's levels against the substrate's, from where a common vacuum level puts them.", "standard_errors": "Rough allowances for tied endings, a field in a slab, charge in r²SCAN's bands or a semimetal's gap on the k-mesh. They aren't statistical, and leave out the method's own error."}, "search": ["the learned potential PET-MAD, with D3's dispersion, relaxed 32 placings of 2 pairs of endings, and has a work of separation of 3.58 J/m² for this one", "LaGaO₃ ends, before relaxing and in one cell of its face, in O₂, O at 0.9 Å, La₂Ga₂ at 1.2 Å, O at 1.6 Å (the cut goes through a plane of O₄, and leaves it partly filled, with O₂)", "LaAlO₃ ends, before relaxing and in one cell of its face, in O, LaAlO at 1.3 Å, O₂ at 2.7 Å (the cut goes through a plane of O₂, and leaves it partly filled, with O)"], "other_endings": ["in the same DFT with LaGaO₃ ending in O₂, O at 1.1 Å, La₂Ga₂ at 1.5 Å, O at 1.9 Å (the cut goes through a plane of O₄, and leaves it partly filled, with O₂), which ranks 0.00 J/m² behind: valence offset +0.13 eV, conduction offset −0.50 eV, dipole −0.24 eV and work of separation 3.51 J/m², with a bare ionisation energy of 7.63 eV for LaGaO₃ and Al–O nearest across (its joined cell's furthest atom, of O, moved 2.64 Å; less sure, for a rearranged joined cell)", "another pair of endings ties with the first, in this ranking or in the potential's alone, so its values could have come first"], "bonding": "shortest distance across 1.90 Å (Al–O, the film's atom first); contacts within 1.17 times their covalent radii and 0.7 Å of both atoms' shortest: Al–O 4.7 per nm² at 1.90 Å, O–Ga 4.7 per nm² at 1.97 Å, La–O 4.7 per nm² at 2.39–3.00 Å, O–La 9.4 per nm² at 2.50–2.90 Å", "structure": {"cell_A": [[5.491, 0.0, 0.0], [0.0, 7.771, 0.0], [0.0, 0.0, 50.4]], "symbols": "O O O La Ga Ga La O O O O O O La Ga Ga La O O O O O O La Ga Ga La O O O O O O La Ga Ga La O O O O O O La Ga Ga La O O O O O O La Ga Ga La O O O O O O La Ga Ga La O O O O La Al O O O La Al O O O La Al O O O La Al O O O La Al O O O La Al O O O La Al O O O La Al O O O La Al O O O La Al O O O La Al O O O La Al O O O La Al O O O La Al O O", "substrate_atoms": 70, "positions_from_the_learned_potential_A": [[4.54, 3.84, 6.72], [4.55, 0.04, 6.72], [2.49, 5.83, 7.33], [0.05, 1.95, 7.64], [2.94, 7.71, 7.72], [2.94, 3.96, 7.72], [5.48, 5.83, 7.64], [2.63, 1.94, 7.78], [1.28, 4.03, 8.88], [1.28, 7.63, 8.88], [3.95, 4.17, 9.33], [3.95, 7.48, 9.32], [5.37, 1.94, 10.05], [2.6, 5.83, 10.42], [0.01, 0.01, 10.44], [0.01, 3.87, 10.44], [2.82, 1.94, 10.41], [0.13, 5.83, 10.78], [1.51, 3.58, 11.68], [1.51, 0.3, 11.68], [4.26, 3.6, 11.96], [4.26, 0.29, 11.96], [2.8, 5.83, 12.82], [0.12, 1.94, 13.17], [2.75, 0.0, 13.2], [2.75, 3.89, 13.2], [5.37, 5.83, 13.23], [2.7, 1.94, 13.58], [1.23, 4.17, 14.43], [1.23, 7.48, 14.43], [3.97, 4.17, 14.72], [3.97, 7.48, 14.72], [5.44, 1.94, 15.57], [2.62, 5.83, 15.92], [0.0, 0.0, 15.95], [0.0, 3.89, 15.95], [2.87, 1.94, 15.98], [0.05, 5.83, 16.33], [1.52, 3.6, 17.19], [1.52, 0.29, 17.19], [4.26, 3.6, 17.47], [4.26, 0.29, 17.47], [2.8, 5.83, 18.33], [0.12, 1.94, 18.68], [2.75, 0.0, 18.71], [2.75, 3.89, 18.71], [5.37, 5.83, 18.74], [2.7, 1.94, 19.09], [1.25, 4.17, 19.95], [1.25, 7.49, 19.96], [3.99, 4.17, 20.2], [3.99, 7.48, 20.2], [5.46, 1.94, 21.09], [2.64, 5.83, 21.43], [5.48, 7.77, 21.45], [5.48, 3.89, 21.45], [2.84, 1.94, 21.5], [0.04, 5.83, 21.82], [1.48, 3.62, 22.72], [1.47, 0.26, 22.73], [4.22, 3.6, 22.92], [4.22, 0.28, 22.92], [2.78, 5.83, 23.9], [0.07, 1.94, 24.2], [2.75, 0.01, 24.2], [2.75, 3.88, 24.2], [5.43, 5.83, 24.25], [2.7, 1.94, 24.53], [1.27, 4.09, 25.49], [1.28, 7.56, 25.5], [3.86, 3.88, 43.68], [2.9, 1.95, 42.75], [5.35, 3.88, 42.59], [0.06, 1.94, 42.67], [1.49, 3.88, 41.61], [4.27, 3.88, 41.15], [0.05, 1.94, 40.05], [2.75, 3.88, 40.06], [2.71, 1.94, 40.07], [4.0, 3.88, 38.63], [1.29, 3.88, 38.83], [2.75, 1.94, 37.42], [0.0, 3.88, 37.42], [0.0, 1.94, 37.42], [1.37, 3.88, 36.1], [4.12, 3.88, 36.1], [0.0, 1.94, 34.78], [2.75, 3.88, 34.78], [2.75, 1.94, 34.78], [4.12, 3.88, 33.47], [1.37, 3.88, 33.47], [2.75, 1.94, 32.15], [0.0, 3.88, 32.15], [0.0, 1.94, 32.15], [1.36, 3.93, 30.81], [4.11, 3.93, 30.85], [0.02, 1.95, 29.51], [2.75, 3.87, 29.52], [2.74, 1.94, 29.63], [4.16, 3.75, 28.23], [1.42, 3.77, 28.16], [2.78, 1.94, 26.93], [5.49, 3.9, 26.89], [5.49, 1.94, 26.71], [4.08, 4.09, 25.62], [3.86, 7.77, 43.68], [2.9, 5.83, 42.75], [5.35, 7.77, 42.59], [0.06, 5.82, 42.67], [1.49, 7.77, 41.61], [4.27, 7.77, 41.15], [0.05, 5.83, 40.05], [2.75, 7.77, 40.06], [2.71, 5.83, 40.07], [4.0, 7.77, 38.63], [1.29, 7.77, 38.83], [2.75, 5.83, 37.42], [0.0, 7.77, 37.42], [0.0, 5.83, 37.42], [1.37, 7.77, 36.1], [4.12, 7.77, 36.1], [0.0, 5.83, 34.78], [2.75, 7.77, 34.78], [2.75, 5.83, 34.78], [4.12, 7.77, 33.47], [1.37, 7.77, 33.47], [2.75, 5.83, 32.15], [0.0, 7.77, 32.15], [0.0, 5.83, 32.15], [1.36, 7.72, 30.82], [4.11, 7.72, 30.84], [5.48, 5.83, 29.55], [2.75, 0.02, 29.52], [2.76, 5.83, 29.42], [4.15, 0.12, 28.23], [1.41, 0.11, 28.16], [2.71, 5.83, 26.88], [5.49, 7.75, 26.89], [0.01, 5.83, 27.11], [4.1, 7.57, 25.61]], "relaxed_positions_A": [[4.54, 3.84, 6.72], [4.55, 0.04, 6.72], [2.49, 5.83, 7.33], [0.05, 1.95, 7.64], [2.94, 7.71, 7.72], [2.94, 3.96, 7.72], [5.48, 5.83, 7.64], [2.63, 1.94, 7.78], [1.28, 4.03, 8.88], [1.28, 7.63, 8.88], [3.95, 4.17, 9.33], [3.95, 7.48, 9.32], [5.37, 1.94, 10.05], [2.6, 5.83, 10.42], [0.01, 0.01, 10.44], [0.01, 3.87, 10.44], [2.82, 1.94, 10.41], [0.13, 5.83, 10.78], [1.51, 3.58, 11.68], [1.51, 0.3, 11.68], [4.26, 3.6, 11.96], [4.26, 0.29, 11.96], [2.8, 5.83, 12.82], [0.12, 1.94, 13.17], [2.75, 0.0, 13.2], [2.75, 3.89, 13.2], [5.37, 5.83, 13.23], [2.7, 1.94, 13.58], [1.23, 4.17, 14.43], [1.23, 7.48, 14.43], [3.97, 4.17, 14.72], [3.97, 7.48, 14.72], [5.44, 1.94, 15.57], [2.62, 5.83, 15.92], [0.0, 0.0, 15.95], [0.0, 3.89, 15.95], [2.87, 1.94, 15.98], [0.05, 5.83, 16.33], [1.52, 3.6, 17.19], [1.52, 0.29, 17.19], [4.26, 3.6, 17.47], [4.26, 0.29, 17.47], [2.8, 5.83, 18.33], [0.12, 1.94, 18.68], [2.75, 0.0, 18.71], [2.75, 3.89, 18.71], [5.37, 5.83, 18.74], [2.7, 1.94, 19.09], [1.25, 4.17, 19.96], [1.25, 7.48, 19.96], [3.98, 4.17, 20.21], [3.99, 7.48, 20.21], [5.46, 1.94, 21.08], [2.64, 5.83, 21.44], [5.48, 7.77, 21.45], [5.49, 3.88, 21.45], [2.84, 1.94, 21.49], [0.04, 5.83, 21.83], [1.48, 3.62, 22.72], [1.47, 0.27, 22.73], [4.23, 3.6, 22.93], [4.22, 0.29, 22.92], [2.77, 5.83, 23.89], [0.07, 1.94, 24.2], [2.75, 0.01, 24.2], [2.75, 3.88, 24.2], [5.43, 5.83, 24.24], [2.7, 1.94, 24.54], [1.27, 4.1, 25.5], [1.28, 7.55, 25.5], [3.86, 3.88, 43.71], [2.9, 1.95, 42.78], [5.35, 3.88, 42.62], [0.06, 1.94, 42.7], [1.49, 3.88, 41.64], [4.27, 3.88, 41.18], [0.05, 1.94, 40.08], [2.75, 3.88, 40.09], [2.71, 1.94, 40.1], [4.0, 3.88, 38.66], [1.29, 3.88, 38.86], [2.75, 1.94, 37.45], [0.0, 3.88, 37.45], [0.0, 1.94, 37.45], [1.38, 3.88, 36.13], [4.12, 3.88, 36.13], [0.0, 1.94, 34.81], [2.75, 3.88, 34.81], [2.75, 1.94, 34.81], [4.12, 3.88, 33.49], [1.38, 3.88, 33.49], [2.75, 1.94, 32.18], [0.0, 3.88, 32.18], [0.0, 1.94, 32.18], [1.36, 3.93, 30.83], [4.1, 3.93, 30.87], [0.02, 1.94, 29.53], [2.75, 3.86, 29.54], [2.74, 1.94, 29.67], [4.16, 3.74, 28.25], [1.42, 3.76, 28.16], [2.78, 1.94, 26.93], [5.49, 3.91, 26.9], [5.49, 1.94, 26.7], [4.08, 4.1, 25.63], [3.86, 7.77, 43.71], [2.9, 5.83, 42.78], [5.35, 7.77, 42.62], [0.06, 5.82, 42.7], [1.49, 7.77, 41.64], [4.27, 7.77, 41.18], [0.05, 5.83, 40.08], [2.75, 7.77, 40.09], [2.71, 5.83, 40.1], [4.0, 7.77, 38.66], [1.29, 7.77, 38.86], [2.75, 5.83, 37.45], [0.0, 7.77, 37.45], [0.0, 5.83, 37.45], [1.38, 7.77, 36.13], [4.12, 7.77, 36.13], [0.0, 5.83, 34.81], [2.75, 7.77, 34.81], [2.75, 5.83, 34.81], [4.12, 7.77, 33.49], [1.38, 7.77, 33.49], [2.75, 5.83, 32.18], [0.0, 7.77, 32.18], [0.0, 5.83, 32.18], [1.36, 7.72, 30.84], [4.11, 7.72, 30.87], [5.48, 5.83, 29.57], [2.75, 0.02, 29.54], [2.76, 5.83, 29.42], [4.16, 0.14, 28.24], [1.42, 0.13, 28.17], [2.71, 5.83, 26.89], [5.49, 7.75, 26.9], [0.01, 5.83, 27.14], [4.09, 7.55, 25.63]], "largest_force_eV_per_A": 0.074}, "notes_on_the_results": {"warnings": ["LaGaO₃'s bare levels, and so the dipole, are those of its partly filled plane, and may be far from a real surface's. So may the line-up, where the crystals hardly bond.", "LaAlO₃'s bare levels, and so the dipole, are those of its partly filled plane, and may be far from a real surface's. So may the line-up, where the crystals hardly bond."]}, "run_times": ["structure search with the learned potential PET-MAD and D3 (140 atoms): 499 s on 16 vCPUs (AMD EPYC).", "r²SCAN+rVV10 potentials and edges of a bulk crystal in our DFT code, 2 runs (5 to 20 atoms): 4 to 6 s each on 16 vCPUs (AMD EPYC).", "HSE06 band edges of a bulk crystal in our DFT code (20 atoms): 12 s on 60 vCPUs (AMD EPYC).", "HSE06 band edges of a bulk crystal in our DFT code (5 atoms): 5 s on 16 vCPUs (AMD EPYC).", "r²SCAN+rVV10 relaxation of a slab in our DFT code, 5 runs (70 to 140 atoms): 53 to 209 s each on 16 vCPUs (AMD EPYC, Intel Xeon).", "r²SCAN+rVV10 single point of a slab in our DFT code, 5 runs (70 to 140 atoms): 36 to 194 s each on 16 vCPUs (AMD EPYC, Intel Xeon)."]}